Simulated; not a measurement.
{"material": "Ca", "structure_type": "space group Fm-3m", "space_group": "Fm-3m (225)", "method": "Plane-wave PAW DFT, on a perfect, fully ordered crystal. r²SCAN, PBEsol and RPBE each relaxed it at 0 K within its space group, and searched its primitive cell for a lower electronic or magnetic state. Each keeps its own lattice. The main method is r²SCAN, whose lattice and moments any further method takes, with no such search. Spin–orbit coupling is left out unless it's named. The values are thermal means at 295 K over the interpolated bands' Fermi surface, of both spins. ρλ is the resistivity times the mean free path if every state has the same path, and at equal specularity and reflection a lower one usually means that walls and grain boundaries cost less. Its mean is that of the mean conductivity. The ballistic conductance is per area of the named plane. Sheets are counted in the double-zone scheme where the space group sticks bands together. These values have no lab check of their own.", "conventional_cell_by_method": {"r²SCAN": {"a_A": 5.567}, "PBEsol": {"a_A": 5.4549}, "RPBE": {"a_A": 5.6213}}, "primitive_cell_in_r²SCAN": {"vectors_A": [[0.0, 2.7835, 2.7835], [2.7835, 0.0, 2.7835], [2.7835, 2.7835, 0.0]], "fractional_sites": [["Ca", 0.0, 0.0, 0.0]]}, "doubts": ["Some of these results are doubtful; see the notes after them."], "by_method": {"r²SCAN": {"rho_lambda_1e-16_ohm_m2": 12.7, "ballistic_conductance_1e15_S_m2": {"(001)": 0.618, "(110)": 0.582, "(111)": 0.576, "mean over all planes": 0.59}, "area_of_both_spins_per_A2": 24.0, "mean_speed_1e5_m_s": 5.64, "states_per_eV_and_atom": 1.27}, "PBEsol": {"rho_lambda_1e-16_ohm_m2": 12.6, "ballistic_conductance_1e15_S_m2": {"(001)": 0.64, "(110)": 0.577, "(111)": 0.579, "mean over all planes": 0.597}, "area_of_both_spins_per_A2": 24.3, "mean_speed_1e5_m_s": 4.21, "states_per_eV_and_atom": 1.62}, "RPBE": {"rho_lambda_1e-16_ohm_m2": 12.5, "ballistic_conductance_1e15_S_m2": {"(001)": 0.634, "(110)": 0.587, "(111)": 0.581, "mean over all planes": 0.599}, "area_of_both_spins_per_A2": 24.4, "mean_speed_1e5_m_s": 4.99, "states_per_eV_and_atom": 1.45}, "r²SCAN with spin–orbit coupling": {"rho_lambda_1e-16_ohm_m2": 12.7, "ballistic_conductance_1e15_S_m2": {"(001)": 0.618, "(110)": 0.582, "(111)": 0.576, "mean over all planes": 0.59}, "area_of_both_spins_per_A2": 24.1, "mean_speed_1e5_m_s": 5.64, "states_per_eV_and_atom": 1.27}, "LAK": {"rho_lambda_1e-16_ohm_m2": 14.1, "ballistic_conductance_1e15_S_m2": {"(001)": 0.55, "(110)": 0.524, "(111)": 0.52, "mean over all planes": 0.53}, "area_of_both_spins_per_A2": 21.6, "mean_speed_1e5_m_s": 5.89, "states_per_eV_and_atom": 1.16}, "TASK": {"rho_lambda_1e-16_ohm_m2": 16.5, "ballistic_conductance_1e15_S_m2": {"(001)": 0.465, "(110)": 0.451, "(111)": 0.449, "mean over all planes": 0.454}, "area_of_both_spins_per_A2": 18.5, "mean_speed_1e5_m_s": 6.13, "states_per_eV_and_atom": 1.02}, "HSE06": {"rho_lambda_1e-16_ohm_m2": 12.9, "ballistic_conductance_1e15_S_m2": {"(001)": 0.602, "(110)": 0.575, "(111)": 0.567, "mean over all planes": 0.58}, "area_of_both_spins_per_A2": 23.7, "mean_speed_1e5_m_s": 7.0, "states_per_eV_and_atom": 1.0}}, "mean_rho_lambda": {"range_across_methods_as_percent_of_their_mean": 30.0, "over_copper's_in_the_same_functional": {"r²SCAN": 1.93, "PBEsol": 1.93, "RPBE": 1.81, "r²SCAN with spin–orbit coupling": 1.93, "LAK": 2.15, "TASK": 2.51, "HSE06": 1.96}}, "sheets_in_r²SCAN_at_0_K_with_at_least_1_percent_of_the_area": [{"copies": 1, "form": "open", "percent_of_the_area": 49.0, "mean_speed_1e5_m_s": 4.14}, {"copies": 4, "form": "closed, around electrons", "percent_of_the_area": 51.0, "mean_speed_1e5_m_s": 6.93}], "percent_of_the_projected_states_within_0.1_eV_of_the_Fermi_level_in_r²SCAN": {"Ca s": 15, "Ca p": 41, "Ca d": 44}, "notes_on_the_results": {"doubts": ["In r²SCAN the search found a spin-polarised state 18 meV an atom lower, with next to no net moment on any atom. It wasn't taken, so the values are those of the state without spin. r²SCAN tends to overstate metals' magnetism, so the real crystal may have no such state."]}, "run_times": ["r²SCAN relaxation of the crystal, with a search for lower electronic states, in the DFT code (1 atoms): 40 s on 32 vCPUs (Intel Xeon).", "PBEsol relaxation of the crystal, with a search for lower electronic states, in the DFT code (1 atoms): 14 s on 32 vCPUs (AMD EPYC).", "RPBE relaxation of the crystal, with a search for lower electronic states, in the DFT code (1 atoms): 12 s on 32 vCPUs (Intel Xeon).", "r²SCAN Fermi surface, in the DFT code (1 atoms): 14 s on 16 vCPUs (Intel Xeon).", "PBEsol Fermi surface, in the DFT code (1 atoms): 6 s on 16 vCPUs (AMD EPYC 9755).", "RPBE Fermi surface, in the DFT code (1 atoms): 5 s on 16 vCPUs (AMD EPYC 9755).", "r²SCAN with spin–orbit coupling Fermi surface, in the DFT code (1 atoms): 13 s on 16 vCPUs (Intel Xeon 6975P-C).", "LAK Fermi surface, in the DFT code (1 atoms): 4 s on 16 vCPUs (AMD EPYC).", "TASK Fermi surface, in the DFT code (1 atoms): 5 s on 16 vCPUs (AMD EPYC).", "HSE06 Fermi surface, in the DFT code (1 atoms): 15 s on 16 vCPUs (Intel Xeon)."]}